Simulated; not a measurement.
{"material": "F-43m AlAs(110) on Pmc2₁ ScAlN₂(110) [wurtzite (10-10)]", "family": "junctions of semiconductors and insulators", "design": {"substrate": "ScAlN2", "film": "AlAs", "fit": 1}, "method": "One abrupt interface between two stoichiometric slabs in vacuum, at 0 K, with the film strained to the substrate. Indices are on the axes of each space group's standard setting. Each crystal was relaxed beforehand in r²SCAN+rVV10 in VASP. The learned potential PET-MAD ranked its faces and endings, and with D3 chose the arrangement, and but for magnetic metals and some other magnets set the film's thinning and inner displacements and each slab's far face, which DFT holds as they are. r²SCAN+rVV10 in our DFT code (PAW, 480 eV, dipole correction) relaxed up to 6 Å on each side of the interface, and the same atoms of each slab alone, for up to three pairs of endings. The values are those of the pair with the highest work of separation less the cost of its two cuts, which is the potential's less what the bare slabs gain in DFT. Band edges are those of the unstrained bulk crystals in HSE06, plus any spin–orbit shift from r²SCAN in VASP, lined up by the atoms' potentials in each slab's middle, and followed to the interface along any field there.", "check_against_measurements": {"summary": "The valence offsets were compared with published measurements on 103 pairs, whatever face was measured, and the conduction offsets on 40, many of them derived from measured gaps. They were 0.91 and 0.93 eV off (root mean square). Half of the valence offsets were within 0.38 eV, but 19 missed by over 1 eV, and the worst by 3.9 eV. Sorted afterwards, those with a face that is said to be made neutral by a partly filled plane, or with a warning of a field, did no better than predicting no change, and those with a gap of over 6 eV were about 1.2 eV off. The work and the dipole are unchecked. About a fifth of the library was added after this comparison: most of its magnets, ordered alloys and semimetals, every crystal of over 24 atoms, and those with Pr, Nd or a noble gas.", "properties": {"valence offset": {"bar": "missed, with a mean error in a change of 0.92 eV, against a bar of 0.35 and 1.76 for predicting no change", "least_change_taken_as_resolved": "0.95 eV"}, "conduction offset": {"bar": "missed, with a mean error in a change of 0.70 eV, against a bar of 0.35 and 1.42 for predicting no change", "least_change_taken_as_resolved": "0.95 eV"}}}, "known_limit": "Our DFT code often warns that a k-mesh, which is shifted off Γ, lacks the crystal's symmetry. For 107 bulk crystals with that warning, the HSE06 gaps were within 0.1 eV of VASP's. Its effect on the slabs is untested.", "warnings": ["ScAlN₂ is a small ordered cell, which stands for a crystal whose mixed atoms are usually disordered. Its gap and band edges may differ from a random one's by a few tenths of an eV.", "Nothing tests how far the two crystals would react in time, or whether this interface could be grown. Other faces, endings or oxygen contents can give very different values."], "caution": "Some of these results are doubtful; see the notes after them.", "substrate": {"formula": "ScAlN2", "space_group": "Pmc2_1", "lattice_lengths_A": [3.322, 5.916, 4.934], "face": "(110)", "cells_in_the_ending": 1, "outer_planes_before_relaxing": "ScAlN₂, ScAlN₂ at 1.0 Å, ScAlN₂ at 3.0 Å", "on_the_relaxed_bare_face": "each element's outermost atom lies at a depth of 0.0 Å for Sc, 0.1 Å for N and 0.5 Å for Al", "hse06_gap_eV": 4.21, "r2scan_rvv10_gap_without_spin_orbit_coupling_eV": 3.37, "spin_orbit_coupling_included": false, "bare_ionisation_energy_eV": 5.17, "bare_electron_affinity_eV": 0.96}, "film": {"formula": "AlAs", "space_group": "F-43m", "lattice_lengths_A": [5.667, 5.667, 5.667], "face": "(110)", "cells_in_the_ending": 1, "outer_planes_before_relaxing": "AlAs, AlAs at 2.0 Å", "on_the_relaxed_bare_face": "each element's outermost atom lies at a depth of 0.0 Å for As and 0.7 Å for Al", "note": "The lattice lengths are the unstrained crystal's, and the bare levels the strained film's.", "hse06_gap_eV": 1.98, "r2scan_rvv10_gap_without_spin_orbit_coupling_eV": 1.76, "spin_orbit_coupling_included": true, "bare_ionisation_energy_eV": 5.71, "bare_electron_affinity_eV": 3.73}, "fit": "3 cells of AlAs(110) on 2 of ScAlN₂(110), with [1-1-2] along [1-10], in 66.9 Å² and 166 atoms; the film is strained by +0.5% and −2.2% in the plane and +0.8% along its normal", "values": {"valence_offset_eV": 1.48, "conduction_offset_eV": -0.75, "work_of_separation_J_per_m2": 1.26, "shortest_distance_across_A": 1.88, "interface_dipole_eV": 2.02, "alignment": "straddling (type I), with the lower conduction edge in AlAs and the higher valence edge in AlAs"}, "standard_errors": {}, "definitions": {"valence_offset_eV": "The film's valence edge less the substrate's.", "conduction_offset_eV": "The film's conduction edge less the substrate's.", "work_of_separation_J_per_m2": "The energy to part the interface into two relaxed slabs, with the film still strained.", "shortest_distance_across_A": "The shortest distance between an atom of the substrate and one of the film.", "interface_dipole_eV": "How far joining raises the film's levels against the substrate's, from where a common vacuum level puts them."}, "search": ["the learned potential PET-MAD, with D3's dispersion, relaxed 32 placings, and has a work of separation of 1.34 J/m² for this one", "ScAlN₂ ends, before relaxing and in one cell of its face, in ScAlN₂, ScAlN₂ at 1.0 Å, ScAlN₂ at 3.0 Å", "AlAs ends, before relaxing and in one cell of its face, in AlAs, AlAs at 2.0 Å", "ScAlN₂'s indices are on its ordered cell's axes, and its (110) is the (10-10) face of its parent wurtzite"], "other_endings": [], "bonding": "shortest distance across 1.88 Å (Al–N, the film's atom first); contacts within 1.17 times their covalent radii and 0.7 Å of both atoms' shortest: Al–N 3.0 per nm² at 1.88–1.91 Å, As–N 1.5 per nm² at 1.98 Å, As–Al 3.0 per nm² at 2.53–2.65 Å, As–Sc 1.5 per nm² at 2.87 Å, Al–Sc 1.5 per nm² at 3.07 Å", "structure": {"cell_A": [[0.0, 6.784, 0.0], [-9.868, 0.0, 0.0], [0.0, 0.0, 50.4]], "symbols": "N Sc Al N N Al Sc N N Sc Al N N Al Sc N N Sc Al N N Al Sc N N Sc Al N N Al Sc N N Sc Al N N Al Sc N N Sc Al N N Al Sc N N Sc Al N N Al Sc N N Sc Al N N Al Sc N N Sc Al N N Al Sc N N Sc Al N N Al Sc N N Sc Al N N Al Sc N N Sc Al N N Al Sc N N Sc Al N N Al Sc N N Sc Al N N Al Sc N Al As Al As Al As Al As Al As Al As Al As Al As Al As Al As Al As Al As Al As Al As Al As Al As Al As Al As Al As Al As Al As Al As Al As Al As Al As Al As Al As", "substrate_atoms": 112, "positions_from_the_learned_potential_A": [[-0.44, 4.73, 7.02], [-2.42, 4.68, 6.86], [-2.27, 1.22, 7.34], [-0.53, 1.12, 6.98], [-3.0, 6.41, 7.8], [-4.9, 6.36, 7.83], [-0.01, 2.88, 7.85], [-2.77, 2.9, 7.96], [-0.33, 6.38, 9.79], [-2.48, 6.29, 9.82], [-2.37, 2.87, 9.87], [-0.5, 2.75, 9.88], [-2.96, 1.3, 10.68], [-4.86, 1.21, 10.75], [-0.01, 4.52, 10.8], [-2.78, 4.48, 10.84], [-0.31, 1.23, 12.66], [-2.47, 1.18, 12.68], [-2.38, 4.5, 12.73], [-0.5, 4.39, 12.79], [-2.96, 2.95, 13.59], [-4.84, 2.85, 13.65], [-0.0, 6.16, 13.7], [-2.77, 6.12, 13.72], [-0.31, 2.85, 15.56], [-2.47, 2.81, 15.58], [-2.38, 6.12, 15.62], [-0.5, 6.02, 15.68], [-2.96, 4.58, 16.49], [-4.84, 4.47, 16.55], [-0.0, 1.0, 16.59], [-2.77, 0.96, 16.62], [-0.31, 4.48, 18.45], [-2.47, 4.44, 18.47], [-2.38, 0.96, 18.52], [-0.5, 0.86, 18.58], [-2.96, 6.2, 19.39], [-4.84, 6.1, 19.45], [-0.0, 2.63, 19.49], [-2.77, 2.59, 19.51], [-0.33, 6.11, 21.33], [-2.48, 6.07, 21.36], [-2.37, 2.59, 21.41], [-0.5, 2.52, 21.5], [-2.98, 1.05, 22.31], [-4.85, 0.96, 22.31], [-0.07, 4.31, 22.4], [-2.73, 4.2, 22.49], [-0.37, 0.88, 24.14], [-2.56, 0.83, 24.27], [-2.38, 4.19, 24.42], [-0.53, 4.21, 24.53], [-2.93, 2.62, 25.44], [-4.8, 2.64, 25.14], [-9.62, 6.04, 25.38], [-3.04, 5.76, 25.25], [-5.37, 4.73, 7.02], [-7.35, 4.68, 6.86], [-7.2, 1.22, 7.34], [-5.46, 1.12, 6.98], [-7.93, 6.41, 7.8], [-9.83, 6.36, 7.83], [-4.94, 2.88, 7.85], [-7.7, 2.9, 7.96], [-5.26, 6.38, 9.79], [-7.41, 6.29, 9.82], [-7.3, 2.87, 9.87], [-5.43, 2.75, 9.88], [-7.9, 1.3, 10.68], [-9.79, 1.21, 10.75], [-4.94, 4.52, 10.8], [-7.71, 4.48, 10.84], [-5.24, 1.23, 12.66], [-7.4, 1.18, 12.68], [-7.31, 4.5, 12.73], [-5.43, 4.39, 12.79], [-7.9, 2.95, 13.59], [-9.78, 2.85, 13.65], [-4.94, 6.16, 13.7], [-7.71, 6.12, 13.72], [-5.24, 2.85, 15.56], [-7.4, 2.81, 15.58], [-7.31, 6.12, 15.62], [-5.43, 6.02, 15.68], [-7.9, 4.58, 16.49], [-9.78, 4.47, 16.55], [-4.94, 1.0, 16.59], [-7.71, 0.96, 16.62], [-5.24, 4.48, 18.45], [-7.4, 4.44, 18.47], [-7.31, 0.96, 18.52], [-5.43, 0.86, 18.58], [-7.9, 6.2, 19.39], [-9.78, 6.1, 19.45], [-4.94, 2.63, 19.49], [-7.71, 2.59, 19.51], [-5.23, 6.12, 21.36], [-7.4, 6.08, 21.36], [-7.33, 2.61, 21.38], [-5.44, 2.51, 21.49], [-7.9, 1.07, 22.28], [-9.78, 0.93, 22.27], [-4.87, 4.28, 22.33], [-7.78, 4.21, 22.33], [-5.2, 0.99, 24.28], [-7.35, 1.05, 24.24], [-7.33, 4.29, 24.15], [-5.43, 4.15, 24.29], [-7.98, 2.85, 25.16], [-9.79, 2.52, 24.93], [-5.26, 5.88, 25.35], [-7.61, 5.93, 25.05], [-8.4, 3.44, 42.85], [-9.39, 1.36, 43.54], [-8.67, 0.41, 41.39], [-9.5, 4.9, 41.27], [-8.64, 3.78, 39.26], [-9.47, 1.49, 39.3], [-8.66, 0.4, 37.27], [-9.49, 4.9, 37.26], [-8.66, 3.8, 35.25], [-9.49, 1.51, 35.25], [-8.66, 0.4, 33.23], [-9.49, 4.9, 33.23], [-8.71, 3.82, 31.14], [-9.47, 1.51, 31.23], [-8.79, 0.32, 29.23], [-9.35, 4.78, 28.89], [-8.15, 3.22, 26.99], [-9.79, 1.4, 27.29], [-5.11, 5.7, 42.85], [-6.1, 3.62, 43.54], [-5.38, 2.67, 41.39], [-6.21, 0.38, 41.27], [-5.35, 6.04, 39.26], [-6.18, 3.75, 39.3], [-5.37, 2.66, 37.27], [-6.2, 0.38, 37.26], [-5.37, 6.06, 35.25], [-6.2, 3.77, 35.25], [-5.37, 2.66, 33.23], [-6.2, 0.38, 33.23], [-5.38, 6.07, 31.27], [-6.26, 3.81, 31.28], [-5.3, 2.62, 29.44], [-6.32, 0.43, 29.27], [-4.9, 5.56, 28.35], [-5.81, 3.59, 27.32], [-1.82, 1.18, 42.85], [-2.81, 5.88, 43.54], [-2.09, 4.93, 41.39], [-2.92, 2.64, 41.27], [-2.07, 1.52, 39.26], [-2.89, 6.01, 39.3], [-2.08, 4.93, 37.27], [-2.91, 2.64, 37.26], [-2.08, 1.53, 35.25], [-2.91, 6.03, 35.25], [-2.08, 4.93, 33.23], [-2.91, 2.64, 33.23], [-2.02, 1.54, 31.26], [-2.89, 6.05, 31.09], [-1.92, 4.93, 29.09], [-2.9, 2.72, 29.3], [-2.33, 1.96, 27.1], [-2.9, 6.25, 27.09]], "relaxed_positions_A": [[-0.44, 4.73, 7.02], [-2.42, 4.68, 6.86], [-2.27, 1.22, 7.34], [-0.53, 1.12, 6.98], [-3.0, 6.41, 7.8], [-4.9, 6.36, 7.83], [-0.01, 2.88, 7.85], [-2.77, 2.9, 7.96], [-0.33, 6.38, 9.79], [-2.48, 6.29, 9.82], [-2.37, 2.87, 9.87], [-0.5, 2.75, 9.88], [-2.96, 1.3, 10.68], [-4.86, 1.21, 10.75], [-0.01, 4.52, 10.8], [-2.78, 4.48, 10.84], [-0.31, 1.23, 12.66], [-2.47, 1.18, 12.68], [-2.38, 4.5, 12.73], [-0.5, 4.39, 12.79], [-2.96, 2.95, 13.59], [-4.84, 2.85, 13.65], [-0.0, 6.16, 13.7], [-2.77, 6.12, 13.72], [-0.31, 2.85, 15.56], [-2.47, 2.81, 15.58], [-2.38, 6.12, 15.62], [-0.5, 6.02, 15.68], [-2.96, 4.58, 16.49], [-4.84, 4.47, 16.55], [-0.0, 1.0, 16.59], [-2.77, 0.96, 16.62], [-0.31, 4.48, 18.45], [-2.47, 4.44, 18.47], [-2.38, 0.96, 18.52], [-0.5, 0.86, 18.58], [-2.96, 6.2, 19.39], [-4.84, 6.1, 19.45], [-0.0, 2.63, 19.49], [-2.77, 2.59, 19.51], [-0.33, 6.11, 21.33], [-2.49, 6.07, 21.39], [-2.36, 2.58, 21.39], [-0.48, 2.51, 21.48], [-2.99, 1.07, 22.26], [-4.86, 0.98, 22.33], [-0.06, 4.3, 22.41], [-2.74, 4.16, 22.4], [-0.36, 0.93, 24.15], [-2.57, 0.92, 24.24], [-2.38, 4.19, 24.32], [-0.53, 4.23, 24.47], [-2.91, 2.69, 25.44], [-4.8, 2.67, 25.21], [-9.66, 6.06, 25.4], [-3.12, 5.82, 24.8], [-5.37, 4.73, 7.02], [-7.35, 4.68, 6.86], [-7.2, 1.22, 7.34], [-5.46, 1.12, 6.98], [-7.93, 6.41, 7.8], [-9.83, 6.36, 7.83], [-4.94, 2.88, 7.85], [-7.7, 2.9, 7.96], [-5.26, 6.38, 9.79], [-7.41, 6.29, 9.82], [-7.3, 2.87, 9.87], [-5.43, 2.75, 9.88], [-7.9, 1.3, 10.68], [-9.79, 1.21, 10.75], [-4.94, 4.52, 10.8], [-7.71, 4.48, 10.84], [-5.24, 1.23, 12.66], [-7.4, 1.18, 12.68], [-7.31, 4.5, 12.73], [-5.43, 4.39, 12.79], [-7.9, 2.95, 13.59], [-9.78, 2.85, 13.65], [-4.94, 6.16, 13.7], [-7.71, 6.12, 13.72], [-5.24, 2.85, 15.56], [-7.4, 2.81, 15.58], [-7.31, 6.12, 15.62], [-5.43, 6.02, 15.68], [-7.9, 4.58, 16.49], [-9.78, 4.47, 16.55], [-4.94, 1.0, 16.59], [-7.71, 0.96, 16.62], [-5.24, 4.48, 18.45], [-7.4, 4.44, 18.47], [-7.31, 0.96, 18.52], [-5.43, 0.86, 18.58], [-7.9, 6.2, 19.39], [-9.78, 6.1, 19.45], [-4.94, 2.63, 19.49], [-7.71, 2.59, 19.51], [-5.24, 6.12, 21.36], [-7.41, 6.08, 21.39], [-7.32, 2.62, 21.39], [-5.44, 2.52, 21.47], [-7.88, 1.08, 22.3], [-9.77, 0.94, 22.3], [-4.89, 4.28, 22.36], [-7.78, 4.21, 22.34], [-5.23, 1.06, 24.28], [-7.37, 1.09, 24.29], [-7.33, 4.31, 24.19], [-5.46, 4.15, 24.3], [-8.01, 2.91, 25.23], [-9.81, 2.55, 25.0], [-5.19, 5.92, 25.32], [-7.64, 5.97, 24.99], [-8.28, 3.29, 43.0], [-9.27, 1.21, 43.69], [-8.55, 0.26, 41.54], [-9.38, 4.75, 41.42], [-8.52, 3.63, 39.41], [-9.35, 1.34, 39.45], [-8.53, 0.25, 37.42], [-9.37, 4.75, 37.42], [-8.53, 3.65, 35.4], [-9.37, 1.36, 35.4], [-8.53, 0.25, 33.38], [-9.37, 4.75, 33.38], [-8.62, 3.7, 31.23], [-9.33, 1.36, 31.34], [-8.68, 0.18, 29.29], [-9.45, 4.68, 29.0], [-8.09, 3.21, 27.08], [-9.71, 1.37, 27.37], [-4.99, 5.55, 43.0], [-5.98, 3.47, 43.69], [-5.26, 2.52, 41.54], [-6.09, 0.23, 41.42], [-5.23, 5.89, 39.41], [-6.06, 3.6, 39.45], [-5.24, 2.51, 37.42], [-6.08, 0.23, 37.42], [-5.24, 5.91, 35.4], [-6.08, 3.62, 35.4], [-5.24, 2.51, 33.38], [-6.08, 0.23, 33.38], [-5.27, 5.92, 31.37], [-6.15, 3.65, 31.39], [-5.22, 2.43, 29.51], [-6.16, 0.2, 29.3], [-4.48, 5.51, 28.28], [-5.71, 3.52, 27.41], [-1.7, 1.03, 43.0], [-2.69, 5.73, 43.69], [-1.97, 4.78, 41.54], [-2.8, 2.49, 41.42], [-1.94, 1.37, 39.41], [-2.77, 5.86, 39.45], [-1.96, 4.78, 37.42], [-2.79, 2.49, 37.42], [-1.96, 1.38, 35.4], [-2.79, 5.89, 35.4], [-1.96, 4.78, 33.38], [-2.79, 2.49, 33.38], [-1.9, 1.35, 31.39], [-2.79, 5.9, 31.45], [-2.16, 4.8, 29.36], [-2.81, 2.44, 29.39], [-2.32, 1.89, 27.06], [-2.69, 6.12, 26.71]], "largest_force_eV_per_A": 0.059}, "notes_on_the_results": {"warnings": ["The joined cell has rearranged, moving an atom of Al in AlAs by 1.3 Å, and another search could end elsewhere."]}, "run_times": ["structure search with the learned potential PET-MAD and D3 (166 atoms): 228 s on 16 vCPUs (Intel Xeon).", "r²SCAN+rVV10 potentials and edges of a bulk crystal in our DFT code, 2 runs (2 to 8 atoms): 4 s each on 16 vCPUs (AMD EPYC).", "HSE06 band edges of a bulk crystal in our DFT code, 2 runs (2 to 8 atoms): 5 to 6 s each on 16 vCPUs (AMD EPYC).", "r²SCAN+rVV10 relaxation of a slab in our DFT code, 3 runs (54 to 166 atoms): 76 to 681 s each on 16 vCPUs (AMD EPYC).", "r²SCAN+rVV10 single point of a slab in our DFT code, 3 runs (54 to 166 atoms): 19 to 169 s each on 16 vCPUs (AMD EPYC, Intel Xeon)."]}